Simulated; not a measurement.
{"series": "The 180° wall on (010), with the tetragonal pattern kept and the polar layers in register, moving so that each oxygen stays within its own tetrahedron of cations, in HfO₂, on its own relaxed lattice, with a defect at (0, 0, 0) and (−0.25, −0.25, 0.25) of the non-polar parent's cell, in a supercell of 216 sites", "what_changes": "the defect", "about": "These values are gathered from the members' own records, and the series may have further members that aren't given here. A pair of members is compared in the methods that have both. The methods disagree on it if two put it in opposite orders, each by more than any stated margin, and it's otherwise too close to tell if one is within that margin. Signs are counted likewise. A percentage is null where the mean size is within the margin. Agreement between methods doesn't show that they're right.", "quantities": [{"quantity": "the defect's binding energy to the wall, in eV", "methods_and_checks": ["Plane-wave PAW DFT at 0 K in the DFT code. The structures are r²SCAN+rVV10's, and the other methods are single points on those, scaled to their own lattices. No measured binding energy was found. In cells of 1.5 to 2.25 times the area, those of 54 cases in wurtzites changed on average by 7% of their mean size (one more took another form), three in PbTiO₃ by 27% and nine in HfO₂ by 23%."], "members": [{"member": "Al in place of Hf paired with a vacancy of O, with a charge of +1", "note": "At 3 of its places the flat wall was no minimum, and all or part of it moved with no barrier. At its lowest place the wall is partway through a step. Holding it there costs more for a larger area, so the binding depends on the defects' spacing.", "r²SCAN+rVV10": 1.248, "r²SCAN": 1.086, "PBEsol": 1.143, "LDA": 1.298, "HSE06": 1.059}, {"member": "Y in place of Hf paired with a vacancy of O, with a charge of +1", "note": "At 3 of its places the flat wall was no minimum, and all or part of it moved with no barrier.", "r²SCAN+rVV10": 1.251, "r²SCAN": 1.118, "PBEsol": 1.154, "LDA": 1.329, "HSE06": 1.126}], "agreement": {"margin": 0.02, "all methods": {"on_each_member's_sign": {"agree": 2, "disagree": 0}, "on_each_pair's_order": {"agree": 0, "disagree": 0, "too_close_to_tell": 1}}, "r²SCAN against r²SCAN+rVV10": {"on_each_member's_sign": {"agree": 2, "disagree": 0}, "on_each_pair's_order": {"agree": 0, "disagree": 0, "too_close_to_tell": 1}, "mean_difference": -0.147, "mean_absolute_difference_as_percent_of_the_mean_size": 11.8, "mean_absolute_difference_in_changes_between_members_as_percent_of_their_mean_size": null}, "PBEsol against r²SCAN+rVV10": {"on_each_member's_sign": {"agree": 2, "disagree": 0}, "on_each_pair's_order": {"agree": 0, "disagree": 0, "too_close_to_tell": 1}, "mean_difference": -0.101, "mean_absolute_difference_as_percent_of_the_mean_size": 8.1, "mean_absolute_difference_in_changes_between_members_as_percent_of_their_mean_size": null}, "LDA against r²SCAN+rVV10": {"on_each_member's_sign": {"agree": 2, "disagree": 0}, "on_each_pair's_order": {"agree": 0, "disagree": 0, "too_close_to_tell": 1}, "mean_difference": 0.064, "mean_absolute_difference_as_percent_of_the_mean_size": 5.1, "mean_absolute_difference_in_changes_between_members_as_percent_of_their_mean_size": null}, "HSE06 against r²SCAN+rVV10": {"on_each_member's_sign": {"agree": 2, "disagree": 0}, "on_each_pair's_order": {"agree": 0, "disagree": 0, "too_close_to_tell": 1}, "mean_difference": -0.157, "mean_absolute_difference_as_percent_of_the_mean_size": 12.6, "mean_absolute_difference_in_changes_between_members_as_percent_of_their_mean_size": null}}}, {"quantity": "the highest climb to pass the defect, in the harder direction, less the clean wall's barrier, in eV", "methods_and_checks": ["Plane-wave PAW DFT at 0 K in the DFT code. The structures are r²SCAN+rVV10's, and the other methods are single points on those, scaled to their own lattices. These barriers are for a periodic cell, and none has been checked against a measurement. In AlN eight defects' effects on one changed by 100% of their mean size, on average, in a cell of twice the area."], "members": [{"member": "Al in place of Hf paired with a vacancy of O, with a charge of +1", "note": "At 3 of its places the flat wall was no minimum, and all or part of it moved with no barrier. At its lowest place the wall is partway through a step. Holding it there costs more for a larger area, so the binding depends on the defects' spacing. Switching carries one part of the defect along, and a wall that leaves it behind wasn't calculated. The LDA's value may leave out a well halfway through the step.", "r²SCAN+rVV10": 1.303, "r²SCAN": 1.227, "PBEsol": 1.178, "LDA": 1.335, "HSE06": 1.244}, {"member": "Y in place of Hf paired with a vacancy of O, with a charge of +1", "note": "At 3 of its places the flat wall was no minimum, and all or part of it moved with no barrier. The wall rested on only one side of the defect, so no band passes it, and the highest climb is only an estimate from the clean barrier. Switching carries one part of the defect along, and a wall that leaves it behind wasn't calculated. The LDA's value may leave out a well halfway through the step.", "r²SCAN+rVV10": 1.361, "r²SCAN": 1.225, "PBEsol": 1.252, "LDA": 1.427, "HSE06": 1.198}], "agreement": {"margin": 0.02, "all methods": {"on_each_member's_sign": {"agree": 2, "disagree": 0}, "on_each_pair's_order": {"agree": 0, "disagree": 1}}, "r²SCAN against r²SCAN+rVV10": {"on_each_member's_sign": {"agree": 2, "disagree": 0}, "on_each_pair's_order": {"agree": 0, "disagree": 0, "too_close_to_tell": 1}, "mean_difference": -0.106, "mean_absolute_difference_as_percent_of_the_mean_size": 8.0, "mean_absolute_difference_in_changes_between_members_as_percent_of_their_mean_size": 103.4}, "PBEsol against r²SCAN+rVV10": {"on_each_member's_sign": {"agree": 2, "disagree": 0}, "on_each_pair's_order": {"agree": 1, "disagree": 0}, "mean_difference": -0.117, "mean_absolute_difference_as_percent_of_the_mean_size": 8.8, "mean_absolute_difference_in_changes_between_members_as_percent_of_their_mean_size": 27.6}, "LDA against r²SCAN+rVV10": {"on_each_member's_sign": {"agree": 2, "disagree": 0}, "on_each_pair's_order": {"agree": 1, "disagree": 0}, "mean_difference": 0.049, "mean_absolute_difference_as_percent_of_the_mean_size": 3.7, "mean_absolute_difference_in_changes_between_members_as_percent_of_their_mean_size": 58.6}, "HSE06 against r²SCAN+rVV10": {"on_each_member's_sign": {"agree": 2, "disagree": 0}, "on_each_pair's_order": {"agree": 0, "disagree": 1}, "mean_difference": -0.111, "mean_absolute_difference_as_percent_of_the_mean_size": 8.3, "mean_absolute_difference_in_changes_between_members_as_percent_of_their_mean_size": 179.3}}}]}